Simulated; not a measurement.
{"film": "amorphous InGaZnO₄", "defect": "one added F", "series": "Added F atoms in amorphous InGaZnO₄, from site to site", "method": "Plane-wave PAW DFT in our DFT code, at the one k-point (¼, ¼, ¼) and at the film's own fixed lattice. r²SCAN found the structures, with the middle of a smooth cutoff at 330 eV in the searches and then at 540 eV. HSE06, DD-PBE0 and HISS are single points at those structures, at 510 eV. DD-PBE0 has 1/ε∞ = 0.276 of exact exchange, by the film's calculated ε∞, and HISS is a double range-separated hybrid. An even number of electrons was relaxed without spin, and then tested for a lower magnetic state in r²SCAN, but not in the hybrids. \"HSE06, relaxed\" is no single point, but has each structure converged again in HSE06. At each charge DFT relaxed starting structures about the site. Where a first round of those gave a form of the wanted sort, with an even number of electrons, a learned potential proposed more. The lowest form of that sort was taken, which needn't be the lowest in the cell. Where hops were searched, it then settled, step by step, into any lower minimum that it reaches with its charge kept, either over less than 0.2 eV or, if that minimum is no hop away, by a way no higher than its lowest hop. The film wasn't annealed about it. Only the ion F⁻ was searched, between the film's atoms or in the place of an O that it pushes out. The first starts lay within about 3.5 Å of the chosen O, and were followed wherever they relaxed to. A hop moves the defect by over 1.5 Å, or changes which anions are bonded to each other. It keeps its charge all the way, and in r²SCAN has a barrier back of at least 0.15 eV. Ways on which the charge leaves for a band weren't aimed at, and don't count. A move of under 2.5 Å counts only if the ion both loses a metal and gains one. Changing places with an O was hardly searched. A hop may only cross the void that it's in, and leaving that can take several times as much, so the lowest doesn't show how mobile it is. A hop's barrier is r²SCAN's highest saddle over the start, with no zero-point energy or correction for images. Where it has several, those within 0.1 eV of that one were tested too, and some lower ones, as where its prefactor is large. Its rate adds the waiting time over any of them that lengthens the wait by a quarter or more in some method. An untested one may still be the slowest. A rate is along that one way, and counts no time in any minimum but the start. A hop's end may fall further. A single hop may be undone, so these aren't the activation energies of diffusion. Climbing-image nudged elastic bands (NEBs) ran towards the likeliest neighbouring minima. A saddle was sought at each hump, and any that converged was relaxed down both sides, until saddles, or NEBs with no hump, joined the two ends, or a few rounds had run. The lowest hops found are given, with each sort of end in turn. Rates are from harmonic transition-state theory with quantum modes and no thermal expansion, times Skodje and Truhlar's tunnelling factor for a parabolic barrier. A prefactor is one saddle's rate divided by exp(−barrier/kT), so it includes the zero-point energy, which the barrier leaves out. Every method's rate has r²SCAN's prefactor, in which any other mode within 15 cm⁻¹ of zero counts as 15. The modes are the whole cell's, at the lower cutoff. Structures and charges are r²SCAN's. A way that was still unjoined after a few rounds of NEBs was dropped, unless those put it under every joined hop, in which case more were run. In, Ga and Zn count as bonded to O, F or N within 2.65, 2.35 and 2.5 Å, and to Cl within 0.35 more. Two anions are bonded within 2.1 Å, or 2.3 with Cl. A metal's count of O leaves out an added O₂. Its bond to O is broken or made if it passes that length by 0.15 Å on both sides.", "film's_making": "The film is modelled by 8 cubic, periodic and stoichiometric cells of 168 atoms, with no surface and no hydrogen of their own. A learned potential cooled each from a melt, at 10 K/ps from 1,900 to 700 K, at no pressure. r²SCAN relaxed the cells to zero pressure, though a cube keeps a shear stress of about 1 GPa, and aged them: it put a vacancy (neutral, and +2) or a proton at each O, or a hydride beside each metal atom, relaxed, undid that and relaxed again, and kept any form that was over 0.04 eV lower with no O–O or metal–metal bond. A wider search can still find lower ones. A sputtered or ALD film isn't made so, and its structure may differ.", "known_errors": "At 14 sites of seven such defects in two compositions, r²SCAN's search was repeated with about twice the starts and paths. Two, of F and Cl in an O's place, found lower starts and hadn't ended. Of the others' 14 lowest barriers, eight stayed within 0.05 eV, and six fell, by 3 to 23%, so a lower hop is often missed. Converged again in cells four times as large, in r²SCAN at the lower cutoff, 13 barriers moved by 0.06 eV (root mean square; 4% of their mean), and one of them by about 20%. Another, which moves 26 atoms, didn't converge there. At the same structures, 94 r²SCAN barriers, none of them O₂'s, differed in VASP by 0.05 eV (root mean square; 4% of their mean), and the oxide ion's by 9%. Against the RPA at the same structures, 131 barriers of F, Cl, N₂ and the oxide ion differed by 8% in r²SCAN, 4% in HSE06, 5% in DD-PBE0 and 14% in HISS (root mean squares, over their mean of 1.3 eV). These defects' prefactors weren't tested, and nor was the harmonic approximation.", "lab_check": "We know of no measured barrier or rate that is surely this defect's, so these values are unchecked.", "cell": {"atoms": "In24 Ga24 Zn24 O96", "side_Å": 12.93, "film's_density_g/cm³": 5.84}, "site": "cell 2, site 148, an O that was chosen at random, apart from its cell's others", "charges": [{"charge": "−1", "start": {"it_is": "a fluoride ion", "its_anions": [{"atom": "F", "its_metals_(and_how_many_O_each_has)": "Ga at 1.91 Å (5 O), Zn at 2.09 Å (3 O)", "Bader_charge_e": -0.8}]}, "search": "21 relaxations at neighbouring places, 31 NEBs and 32 saddles, some of which may be the same", "hops": [{"hop": "F moves to another place", "its_move_Å": 2.26, "its_metals": {"kept": "Zn", "lost": "Ga", "gained": "InZn"}, "saddles_on_the_way": 2, "film's_change": {"furthest_move": "F by 2.26 Å", "move_over_0.5_Å": "1 F, 7 O, 2 Ga, 4 Zn and 2 In", "bonds_broken": "2 In–O, 2 Ga–O and 4 Zn–O", "bonds_made": "3 In–O, 3 Ga–O and 4 Zn–O"}, "saddle": {"its_unstable_mode_moves_most": "F", "its_anions": [{"atom": "F", "its_metals_(and_how_many_O_each_has)": "Zn at 2.04 Å (4 O), Ga at 2.31 Å (4 O), In at 2.39 Å (5 O)", "Bader_charge_e": -0.8}], "atoms_within_3.5_Å_of_the_moving_F_xyz": "F 0.00 0.00 0.00; Zn -1.25 0.20 1.61; Ga 0.12 -0.05 -2.30; In 1.07 -2.09 0.41; O 0.98 -1.53 -1.66; O 0.06 1.56 2.14; O -1.90 -1.08 -1.59; O 2.45 -0.69 1.07; O -2.01 -1.57 1.20; O -2.18 1.93 -0.32; O -1.13 1.36 -2.47; Zn 0.83 2.93 0.88; Ga -2.83 0.50 -1.35; Zn -1.91 -2.60 -0.33; In 2.00 0.74 2.51", "imaginary_wavenumber_cm⁻¹": 103}, "end": {"it_is": "a fluoride ion", "its_anions": [{"atom": "F", "its_metals_(and_how_many_O_each_has)": "Zn at 1.91 Å (3 O), In at 2.09 Å (5 O), Zn at 2.31 Å (4 O)", "Bader_charge_e": -0.79}]}, "end_over_the_start_eV": {"r²SCAN": 0.13, "HSE06": 0.2, "DD-PBE0": 0.2, "HISS": 0.2, "HSE06, relaxed": 0.2}, "barrier_eV": {"r²SCAN": 0.71, "HSE06": 0.8, "DD-PBE0": 0.82, "HISS": 0.86, "HSE06, relaxed": 0.81}, "barrier's_range_across_methods": {"eV": 0.15, "percent_of_their_mean": 19}, "zero-point_change_eV": -0.02, "rates": {"100 °C": {"prefactor_THz": 46.0, "log10_of_the_rate_per_second": {"r²SCAN": 4.1, "HSE06": 2.9, "DD-PBE0": 2.6, "HISS": 2.0, "HSE06, relaxed": 2.8}, "range_in_decades": 2.1}, "250 °C": {"prefactor_THz": 46.0, "log10_of_the_rate_per_second": {"r²SCAN": 6.8, "HSE06": 6.0, "DD-PBE0": 5.8, "HISS": 5.4, "HSE06, relaxed": 5.9}, "range_in_decades": 1.5}, "400 °C": {"prefactor_THz": 46.0, "log10_of_the_rate_per_second": {"r²SCAN": 8.4, "HSE06": 7.7, "DD-PBE0": 7.5, "HISS": 7.2, "HSE06, relaxed": 7.6}, "range_in_decades": 1.2}}, "notes": ["Much of the cell rearranges on the way, so its barrier and prefactor may depend strongly on the cell's size."]}, {"hop": "F moves to another place", "its_move_Å": 1.59, "its_metals": {"kept": "Zn", "lost": "Ga", "gained": "InZn"}, "saddles_on_the_way": 2, "film's_change": {"furthest_move": "O by 1.87 Å", "move_over_0.5_Å": "8 O, 1 F, 1 In, 4 Zn and 2 Ga", "bonds_broken": "2 In–O, 2 Ga–O and 5 Zn–O", "bonds_made": "4 In–O, 3 Ga–O and 3 Zn–O"}, "saddle": {"its_unstable_mode_moves_most": "O", "its_anions": [{"atom": "F", "its_metals_(and_how_many_O_each_has)": "Zn at 2.03 Å (3 O), Zn at 2.07 Å (3 O)", "Bader_charge_e": -0.8}], "moving_O's_metals": "Zn at 1.91 Å (3 O), In at 2.10 Å (6 O), Zn at 2.11 Å (6 O)", "atoms_within_3.5_Å_of_the_moving_O_xyz": "O 0.00 0.00 0.00; Zn -1.03 -0.71 -1.45; In 2.04 -0.29 -0.43; Zn -0.12 2.04 0.51; O 2.01 1.42 0.98; F 0.45 0.10 -2.64; O -0.80 1.29 2.21; In -1.78 -0.55 2.01; O -1.42 -2.28 0.99; In 1.16 0.36 2.63; O 2.11 -1.35 1.48; O -2.86 -0.18 -1.00; O -1.99 2.40 -0.35; In 0.55 -2.79 1.33; Zn 1.15 1.99 -2.36; O -1.16 -2.62 -1.78; O -0.04 -1.32 3.12", "imaginary_wavenumber_cm⁻¹": 41}, "end": {"it_is": "a fluoride ion", "its_anions": [{"atom": "F", "its_metals_(and_how_many_O_each_has)": "Zn at 2.04 Å (3 O), Zn at 2.04 Å (3 O), In at 2.34 Å (6 O)", "Bader_charge_e": -0.8}]}, "end_over_the_start_eV": {"r²SCAN": 0.77, "HSE06": 0.91, "DD-PBE0": 0.91, "HISS": 0.91, "HSE06, relaxed": 0.84}, "barrier_eV": {"r²SCAN": 1.01, "HSE06": 1.08, "DD-PBE0": 1.09, "HISS": 1.07, "HSE06, relaxed": 1.08}, "barrier's_range_across_methods": {"eV": 0.08, "percent_of_their_mean": 8}, "zero-point_change_eV": -0.01, "rates": {"100 °C": {"prefactor_THz": 160.0, "log10_of_the_rate_per_second": {"r²SCAN": 0.6, "HSE06": -0.4, "DD-PBE0": -0.5, "HISS": -0.3, "HSE06, relaxed": -0.4}, "range_in_decades": 1.1}, "250 °C": {"prefactor_THz": 180.0, "log10_of_the_rate_per_second": {"r²SCAN": 4.6, "HSE06": 3.9, "DD-PBE0": 3.8, "HISS": 3.9, "HSE06, relaxed": 3.8}, "range_in_decades": 0.8}, "400 °C": {"prefactor_THz": 190.0, "log10_of_the_rate_per_second": {"r²SCAN": 6.8, "HSE06": 6.2, "DD-PBE0": 6.1, "HISS": 6.2, "HSE06, relaxed": 6.2}, "range_in_decades": 0.6}}, "notes": ["Much of the cell rearranges on the way, so its barrier and prefactor may depend strongly on the cell's size."]}], "barriers_of_the_other_hops_that_were_found,_in_r²SCAN_at_the_lower_cutoff_eV": [1.6, 1.6, 1.74, 1.9, 2.13, 2.41, 2.6]}], "note_on_the_runs": "A run of rough relaxations has up to four, with the time of all and the steps of the longest.", "run_times": ["rough r²SCAN relaxations of a search, in our DFT code, 6 runs (169 atoms): 212 to 2,612 s each on 4 vCPUs (AMD EPYC, Intel Xeon).", "rough r²SCAN bands, with their saddles and descents, in our DFT code, 31 runs (169 atoms): 283 to 10,315 s each on 4 vCPUs (AMD EPYC, Intel Xeon).", "r²SCAN saddle search and single point, in our DFT code, 2 runs (169 atoms): 260 to 296 s each on 8 vCPUs (AMD EPYC).", "single points in HSE06, DD-PBE0, HISS, with the search for lower states, in our DFT code, 4 runs (169 atoms): 42 to 58 s each on one H100.", "HSE06 saddle search and single point, in our DFT code, 2 runs (169 atoms): 36 to 48 s each on one H100.", "r²SCAN relaxation and single point, in our DFT code, 2 runs (169 atoms): 255 to 758 s each on 8 vCPUs (Intel Xeon).", "HSE06 relaxation and single point, in our DFT code, 2 runs (169 atoms): 27 to 35 s each on one H100.", "the whole cell's rough r²SCAN force constants, by finite differences, in our DFT code, 3 runs (169 atoms): 205 to 236 s each on one H100."]}